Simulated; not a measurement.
{"formula": "Cs2AgCmBr6", "space_group": "Fm-3m", "property": "magnetic ground state among collinear orders", "method": {"name": "r²SCAN+rVV10", "program": "dft", "known_error": "On compounds of Ce, Yb and the actinides in our tests, it told rightly whether a magnet has a net moment or is an antiferromagnet in 29 of 41, and gave moments to 30 of 43 that have no magnetic order."}, "notes": ["The moments are spins alone, and a site's is that within a sphere whose radius is about 0.4 of its atom's shortest bond.", "The values with spin–orbit coupling rest on a further run, with no atom moved and the spins started along c. All the others leave it out.", "Nearly all the compounds of Cm from which the hull is built are copies of like elements' compounds, so a missing competing phase is likelier than usual.", "The gap of a halide in r²SCAN+rVV10 is typically 25 to 35% too narrow, by our tests.", "With spin–orbit coupling a gap in r²SCAN+rVV10 is usually too narrow, so it needn't be nearer the real one than the gap without."], "caution": "Some of these results are doubtful; see the notes after them.", "values": {"magnetic_order": "antiferromagnetic", "kind_of_order_is_decided_in_this_method": false, "net_moment_μB_per_formula_unit": 0.0, "site_moments_μB": {"Cm": [6.71, -6.71]}, "with_spin_orbit": {"sizes_of_spin_moments_μB": {"Cm": 6.55}}, "without_it_on_the_same_k_points": {"sizes_of_spin_moments_μB": {"Cm": 6.71}}, "list_of_orders": [{"order": "the ground state's order (spins opposed in 2/3 of the Cm–Cm pairs at 7.96 Å)", "energy_meV_per_magnetic_atom": -0.8}, {"order": "spins opposed in half of the Cm–Cm pairs at 7.96 Å", "energy_meV_per_magnetic_atom": -0.4}, {"order": "parallel spins", "energy_meV_per_magnetic_atom": 0}]}, "structure": {"cell": {"a": 11.26}, "sites": [["Cs", "8c", 0.25, 0.25, 0.25], ["Ag", "4a", 0, 0, 0], ["Cm", "4b", 0.5, 0.5, 0.5], ["Br", "24e", 0.2491, 0, 0]], "relaxed_in": "r²SCAN+rVV10", "starting_structure": "a guess, made by putting other elements into another crystal's structure, with its cell estimated from like compounds, by learned potentials and a fit to DFT's volumes"}, "ground_state": {"method": "r²SCAN+rVV10", "program": "dft", "energy_above_hull_meV_per_atom": 3}, "notes_on_the_results": {"notes": ["By their coarse meshes of k-points, the list's energies can be several meV off.", "The magnetic order is undecided, since the lowest states are too close to rank with confidence. One of them has a net moment of 7.0 μB per formula unit, and the values are for another. Spins are opposed in 2/3 of the Cm–Cm pairs at 7.96 Å and in none at 11.26 Å. The spins form alternating (100) layers, 5.6 Å apart. With its spins parallel, the net moment is 7.00 μB per formula unit, which counts the spin outside the spheres too. The spins lie 8.0 Å or more apart and hardly couple, so they would be paramagnetic at all but the lowest temperatures.", "This is the lowest state found from three collinear starts. The list's distances and energies, per Cm, are from rougher runs with fewer k-points, on the structure relaxed from parallel spins. With the full k-points, and relaxed only where that promised a gain, this state lies 0.4 meV per Cm below parallel spins. Relaxing this order promised next to no gain, so its structure is the one to which the parallel start relaxed. In the rougher runs, an opposed order at −0.4 meV per Cm has a gap in r²SCAN+rVV10 that is 0.11 eV wider than parallel spins'."]}}